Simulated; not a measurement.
{"series": "Single impacts of Ar at 50 eV on Si₀.₅Ge₀.₅(100)-(2×1), with one Cl on each dimer atom, along the normal", "what_changes": "the aim", "about": "These values are gathered from the members' own records, and the series may have further members that aren't given here. A pair of members is compared in the methods that have both. The methods disagree on it if two put it in opposite orders, each by more than any stated margin, and it's otherwise too close to tell if one is within that margin. Signs are counted likewise. A percentage is null where the mean size is within the margin. Agreement between methods doesn't show that they're right.", "quantities": [{"quantity": "the share of its energy that the projectile takes away, in %", "methods_and_checks": ["Each value is from one trajectory of a neutral atom into a slab at rest, by Born–Oppenheimer dynamics in VASP in the functional that is named. It hasn't been checked against measurements. The periodic cells are small, which can change what leaves and the damage. Such cells were tested against much larger ones with Ar, on a learned potential. Where either cell lost an atom off its top, both lost as many in about 70%. The counts of broken bonds differed by 28% of their mean. Bonds are judged by distance."], "members": [{"member": "a point 0.1 Å from the highest Si atom", "note": "In r²SCAN: The Ar is reflected, and keeps 1.40 eV (2.8% of its energy). Nothing else leaves within 614 fs. The impact reaches the slab's back, so the slab wasn't relaxed. Its own record lists a doubt.", "r²SCAN": 2.8}, {"member": "a point 0.1 Å from the highest atom, which is Cl", "note": "In r²SCAN: The Ar is reflected, and keeps 1.42 eV (2.8% of its energy). Nothing else leaves within 702 fs. The impact reaches the slab's back, so the slab wasn't relaxed. Its own record lists a doubt.", "r²SCAN": 2.8}, {"member": "a point 0.1 Å from the middle of the widest gap between the top atoms", "note": "In r²SCAN: The Ar is reflected, and keeps 3.36 eV (6.7% of its energy). Nothing else leaves within 262 fs. The impact reaches the slab's back, so the slab wasn't relaxed. Its own record lists a doubt.", "r²SCAN": 6.7}, {"member": "point 1 of an evenly scattered sequence", "note": "In r²SCAN: The Ar is reflected, and keeps 0.93 eV (1.9% of its energy). Knocked off the top: Cl. The impact reaches the slab's back, so the slab wasn't relaxed. Its own record lists a doubt.", "r²SCAN": 1.9}, {"member": "point 2 of an evenly scattered sequence", "note": "In r²SCAN: The Ar hasn't left by the end, when it's 4.7 Å beneath the host's top, with 0.1 eV of kinetic energy. Nothing leaves within 574 fs. The impact reaches the slab's back, so the slab wasn't relaxed. Its own record lists a doubt.", "r²SCAN": 0.0}]}, {"quantity": "the projectile's greatest depth beneath the host's highest atom, in Å", "methods_and_checks": ["Each value is from one trajectory of a neutral atom into a slab at rest, by Born–Oppenheimer dynamics in VASP in the functional that is named. It hasn't been checked against measurements."], "members": [{"member": "a point 0.1 Å from the highest Si atom", "note": "Its own record lists a doubt.", "r²SCAN": -1.24}, {"member": "a point 0.1 Å from the highest atom, which is Cl", "note": "Its own record lists a doubt.", "r²SCAN": -2.94}, {"member": "a point 0.1 Å from the middle of the widest gap between the top atoms", "note": "Its own record lists a doubt.", "r²SCAN": 1.4}, {"member": "point 1 of an evenly scattered sequence", "note": "Its own record lists a doubt.", "r²SCAN": -1.16}, {"member": "point 2 of an evenly scattered sequence", "note": "Its own record lists a doubt.", "r²SCAN": 5.55}]}, {"quantity": "the greatest kinetic energy of any of the slab's atoms, in eV", "methods_and_checks": ["Each value is from one trajectory of a neutral atom into a slab at rest, by Born–Oppenheimer dynamics in VASP in the functional that is named. It hasn't been checked against measurements."], "members": [{"member": "a point 0.1 Å from the highest Si atom", "note": "Its own record lists a doubt.", "r²SCAN": 30.94}, {"member": "a point 0.1 Å from the highest atom, which is Cl", "note": "Its own record lists a doubt.", "r²SCAN": 27.55}, {"member": "a point 0.1 Å from the middle of the widest gap between the top atoms", "note": "Its own record lists a doubt.", "r²SCAN": 34.16}, {"member": "point 1 of an evenly scattered sequence", "note": "Its own record lists a doubt.", "r²SCAN": 26.61}, {"member": "point 2 of an evenly scattered sequence", "note": "Its own record lists a doubt.", "r²SCAN": 15.08}]}, {"quantity": "the potential energy at the step with the greatest force on the projectile, in eV", "methods_and_checks": ["Single points in VASP on structures from one r²SCAN trajectory for each member, counted from the slab at rest and the projectile far away. All the methods share those structures, and what an impact leaves is partly chance, so their agreement doesn't make a jump between members a trend. No such energy has been checked against a measurement."], "members": [{"member": "a point 0.1 Å from the highest Si atom", "note": "Its own record lists a doubt.", "r²SCAN": 20.65, "r²SCAN+rVV10": 20.5, "PBEsol": 19.59, "RPBE": 20.68}, {"member": "a point 0.1 Å from the highest atom, which is Cl", "note": "Its own record lists a doubt.", "r²SCAN": 26.58, "r²SCAN+rVV10": 26.45, "PBEsol": 25.52, "RPBE": 26.66}, {"member": "a point 0.1 Å from the middle of the widest gap between the top atoms", "note": "Its own record lists a doubt.", "r²SCAN": 34.23, "r²SCAN+rVV10": 34.01, "PBEsol": 32.83, "RPBE": 34.8, "HSE06": 34.41}, {"member": "point 1 of an evenly scattered sequence", "note": "Its own record lists a doubt.", "r²SCAN": 22.51, "r²SCAN+rVV10": 22.39, "PBEsol": 21.54, "RPBE": 22.61}, {"member": "point 2 of an evenly scattered sequence", "note": "Its own record lists a doubt.", "r²SCAN": 28.07, "r²SCAN+rVV10": 27.78, "PBEsol": 26.11, "RPBE": 28.53}], "agreement": {"margin": 0.2, "all methods": {"on_each_member's_sign": {"agree": 5, "disagree": 0}, "on_each_pair's_order": {"agree": 10, "disagree": 0}}, "r²SCAN+rVV10 against r²SCAN": {"on_each_member's_sign": {"agree": 5, "disagree": 0}, "on_each_pair's_order": {"agree": 10, "disagree": 0}, "mean_difference": -0.182, "mean_absolute_difference_as_percent_of_the_mean_size": 0.7, "mean_absolute_difference_in_changes_between_members_as_percent_of_their_mean_size": 1.3}, "PBEsol against r²SCAN": {"on_each_member's_sign": {"agree": 5, "disagree": 0}, "on_each_pair's_order": {"agree": 10, "disagree": 0}, "mean_difference": -1.29, "mean_absolute_difference_as_percent_of_the_mean_size": 4.9, "mean_absolute_difference_in_changes_between_members_as_percent_of_their_mean_size": 7.1}, "RPBE against r²SCAN": {"on_each_member's_sign": {"agree": 5, "disagree": 0}, "on_each_pair's_order": {"agree": 10, "disagree": 0}, "mean_difference": 0.248, "mean_absolute_difference_as_percent_of_the_mean_size": 0.9, "mean_absolute_difference_in_changes_between_members_as_percent_of_their_mean_size": 4.5}}}]}